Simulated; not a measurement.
{"material": "Fm-3m TaN(100) on Pa-3 MgSe₂(100)", "family": "metals on semiconductors and insulators", "design": {"substrate": "MgSe2", "film": "TaN Fm-3m", "fit": 1}, "method": "One abrupt interface between two stoichiometric slabs in vacuum, at 0 K, with the film strained to the substrate. Indices are on the axes of each space group's standard setting. Each crystal was relaxed beforehand in r²SCAN+rVV10 in VASP. The learned potential PET-MAD ranked its faces and endings, and with D3 chose the arrangement, and but for magnetic metals and some other magnets set the film's thinning and inner displacements and each slab's far face, which DFT holds as they are. r²SCAN+rVV10 in our DFT code (PAW, 480 eV, dipole correction) relaxed up to 6 Å on each side of the interface, and the same atoms of each slab alone, for up to three pairs of endings. The values are those of the pair with the highest work of separation less the cost of its two cuts, which is the potential's less what the bare slabs gain in DFT. Band edges are those of the unstrained bulk crystals in HSE06, plus any spin–orbit shift from r²SCAN in VASP, lined up by the atoms' potentials in each slab's middle, and followed to the interface along any field there.", "check_against_measurements": {"summary": "The barriers were compared with published measurements on 249 pairs, whatever face was measured and with a pair's two barriers related by its measured gap, and were 0.45 eV off for electrons and 0.53 for holes (root mean square), with the largest misses on wide gaps. Their differences between two substrates under one metal beat predicting none, though for electrons only narrowly without the gaps of over 5 eV, but those between two metals on one substrate didn't: they were 0.44 eV off against 0.38, though 70% of those measured at 0.2 eV or more had the right sign. The works were compared with those of 62 pairs, mostly from liquid drops on ceramics or glass and then raised by 28% (the median by which the solid metals' calculated surface energies exceed their liquids' measured surface tensions), and were 0.76 J/m² too high on average, most of all on nitrides, SiC and diamond, and their differences were worse than predicting none (1.04 against 0.54 J/m²). The dipole is unchecked. Where two metals' barriers were calculated to differ by 0.65 eV or more, the measured difference was typically a third of that, so a ranking of metals is the calculation's, and may not hold in real contacts. The 25 electron barriers that were calculated at 0.6 eV or less, with 1.5 eV or more for holes, were 0.5 eV too low on average. About a fifth of the library was added after this comparison: most of its magnets, ordered alloys and semimetals, every crystal of over 24 atoms, and those with Pr, Nd or a noble gas. Eleven electron barriers with those metals, seven of them Cr's, were then 0.77 eV off, or 0.43 without Cr on BN, which was 2.2 eV too low. Three more were stopped unfinished.", "properties": {"electron barrier": {"bar": "missed, with an error in a change of substrate of 0.63 eV, against a bar of 0.40 and 1.31 for predicting no change", "least_change_taken_as_resolved": "0.65 eV"}, "hole barrier": {"bar": "missed, with an error in a change of substrate of 0.80 eV, against a bar of 0.40 and 1.71 for predicting no change", "least_change_taken_as_resolved": "0.8 eV"}}, "failed": {"a barrier's change between two metals on one substrate": "an error of 0.44 eV, against a bar of 0.40 and 0.38 for predicting no change", "work of separation": "an error in a change of 1.04 J/m², against a bar of 0.45 and 0.54 for predicting no change"}}, "known_limit": "Against measurements of liquid metals on crystals with a gap, this method's works of separation did worse than predicting no change. They are those of ideal, clean faces, and can be many times the measured ones, above all on diamond, SiC and nitrides.", "warnings": ["Nothing tests how far the two crystals would react in time, or whether this interface could be grown. Other faces, endings or oxygen contents can give very different values."], "caution": "Some of these results are doubtful; see the notes after them.", "substrate": {"formula": "MgSe2", "space_group": "Pa-3", "lattice_lengths_A": [6.441, 6.441, 6.441], "face": "(100)", "cells_in_the_ending": 1, "outer_planes_before_relaxing": "Se₂, Mg₂ at 0.7 Å, Se₂ at 1.4 Å", "on_the_relaxed_bare_face": "each element's outermost atom lies at a depth of 0.0 Å for Se and 0.9 Å for Mg", "hse06_gap_eV": 2.67, "r2scan_rvv10_gap_without_spin_orbit_coupling_eV": 2.09, "spin_orbit_coupling_included": true, "bare_ionisation_energy_eV": 5.95, "bare_electron_affinity_eV": 3.28}, "film": {"formula": "TaN", "space_group": "Fm-3m", "lattice_lengths_A": [4.389, 4.389, 4.389], "face": "(100)", "cells_in_the_ending": 1, "outer_planes_before_relaxing": "TaN, TaN at 2.2 Å", "on_the_relaxed_bare_face": "each element's outermost atom lies at a depth of 0.0 Å for N and 0.4 Å for Ta", "note": "The lattice lengths are the unstrained crystal's, and the bare levels the strained film's.", "bare_work_function_eV": 2.85}, "fit": "4 cells of TaN(100) on 1 of MgSe₂(100), with [01-1] along [010], in 41.5 Å² and 84 atoms; the film is strained by +3.8% and +3.8% in the plane and −1.3% along its normal", "values": {"electron_barrier_eV": 1.75, "hole_barrier_eV": 0.91, "work_of_separation_J_per_m2": 1.28, "shortest_distance_across_A": 2.66, "interface_dipole_eV": -2.19}, "standard_errors": {}, "definitions": {"electron_barrier_eV": "The substrate's conduction edge less the Fermi level.", "hole_barrier_eV": "The Fermi level less the substrate's valence edge.", "work_of_separation_J_per_m2": "The energy to part the interface into two relaxed slabs, with the film still strained.", "shortest_distance_across_A": "The shortest distance between an atom of the substrate and one of the film.", "interface_dipole_eV": "How far joining raises the film's levels against the substrate's, from where a common vacuum level puts them."}, "search": ["the learned potential PET-MAD, with D3's dispersion, relaxed 32 placings, and has a work of separation of 1.28 J/m² for this one", "MgSe₂ ends, before relaxing and in one cell of its face, in Se₂, Mg₂ at 0.7 Å, Se₂ at 1.4 Å", "TaN ends, before relaxing and in one cell of its face, in TaN, TaN at 2.2 Å"], "other_endings": [], "bonding": "shortest distance across 2.66 Å (Ta–Se, the film's atom first); contacts within 1.17 times their covalent radii and 0.7 Å of both atoms' shortest: Ta–Se 7.2 per nm² at 2.66–2.72 Å", "structure": {"cell_A": [[6.441, 0.0, 0.0], [0.0, 6.441, 0.0], [0.0, 0.0, 44.8]], "symbols": "Se Se Mg Mg Se Se Se Se Mg Mg Se Se Se Se Mg Mg Se Se Se Se Mg Mg Se Se Se Se Mg Mg Se Se Se Se Mg Mg Se Se Ta N Ta N Ta N Ta N Ta N Ta N Ta N Ta N Ta N Ta N Ta N Ta N Ta N Ta N Ta N Ta N Ta N Ta N Ta N Ta N Ta N Ta N Ta N Ta N", "substrate_atoms": 36, "positions_from_the_learned_potential_A": [[3.93, 4.03, 6.91], [5.73, 0.81, 6.91], [6.32, 3.25, 7.84], [3.34, 0.03, 7.84], [2.53, 2.61, 8.23], [0.69, 5.83, 8.23], [3.93, 5.73, 10.27], [5.73, 2.51, 10.26], [0.03, 6.42, 10.86], [3.18, 3.2, 10.86], [2.53, 0.69, 11.58], [0.69, 3.91, 11.58], [3.91, 3.91, 13.43], [5.76, 0.69, 13.43], [0.0, 3.22, 14.12], [3.22, 0.0, 14.12], [2.53, 2.53, 14.8], [0.69, 5.76, 14.8], [3.91, 5.76, 16.65], [5.76, 2.53, 16.65], [0.0, 0.0, 17.34], [3.22, 3.22, 17.34], [2.53, 0.69, 18.03], [0.69, 3.91, 18.03], [3.88, 3.92, 19.83], [5.74, 0.73, 19.84], [6.37, 3.28, 20.57], [3.32, 6.41, 20.68], [2.47, 2.52, 21.16], [0.75, 5.81, 21.14], [3.85, 5.87, 23.22], [5.62, 2.73, 23.24], [6.26, 0.17, 23.42], [3.05, 3.45, 23.5], [1.92, 1.27, 24.83], [0.6, 4.34, 24.42], [5.15, 6.07, 37.59], [3.57, 1.24, 37.89], [3.77, 1.27, 35.65], [5.39, 6.11, 35.54], [5.07, 6.1, 33.42], [3.44, 1.27, 33.45], [3.57, 1.04, 31.25], [5.42, 6.1, 31.28], [5.05, 6.06, 29.11], [3.61, 1.42, 29.06], [3.56, 0.98, 27.0], [5.24, 6.14, 26.84], [1.93, 6.07, 37.59], [0.35, 1.24, 37.89], [0.55, 1.27, 35.65], [2.17, 6.11, 35.54], [1.85, 6.1, 33.42], [0.21, 1.27, 33.45], [0.56, 1.25, 31.28], [1.93, 5.84, 31.33], [2.04, 6.2, 29.2], [0.26, 1.14, 29.08], [0.28, 1.5, 26.98], [2.0, 5.91, 27.13], [5.15, 2.85, 37.59], [3.57, 4.46, 37.89], [3.77, 4.49, 35.65], [5.39, 2.89, 35.54], [5.07, 2.87, 33.42], [3.44, 4.49, 33.45], [3.79, 4.48, 31.3], [5.15, 2.63, 31.27], [5.27, 2.93, 29.09], [3.47, 4.37, 29.17], [3.71, 4.48, 27.13], [5.09, 2.81, 26.83], [1.93, 2.85, 37.59], [0.35, 4.46, 37.89], [0.55, 4.49, 35.65], [2.17, 2.89, 35.54], [1.85, 2.87, 33.42], [0.21, 4.49, 33.45], [0.34, 4.26, 31.28], [2.21, 2.89, 31.33], [1.78, 2.81, 29.2], [0.41, 4.63, 29.16], [0.24, 4.44, 27.03], [1.94, 3.03, 27.15]], "relaxed_positions_A": [[3.93, 4.03, 6.91], [5.73, 0.81, 6.91], [6.32, 3.25, 7.84], [3.34, 0.03, 7.84], [2.53, 2.61, 8.23], [0.69, 5.83, 8.23], [3.93, 5.73, 10.27], [5.73, 2.51, 10.26], [0.03, 6.42, 10.86], [3.18, 3.2, 10.86], [2.53, 0.69, 11.58], [0.69, 3.91, 11.58], [3.91, 3.91, 13.43], [5.76, 0.69, 13.43], [0.0, 3.22, 14.12], [3.22, 0.0, 14.12], [2.53, 2.53, 14.8], [0.69, 5.76, 14.8], [3.91, 5.76, 16.65], [5.76, 2.53, 16.65], [0.0, 0.0, 17.34], [3.22, 3.22, 17.34], [2.53, 0.69, 18.03], [0.69, 3.91, 18.03], [3.88, 3.91, 19.85], [5.74, 0.73, 19.86], [6.37, 3.27, 20.58], [3.3, 6.41, 20.68], [2.48, 2.52, 21.18], [0.73, 5.81, 21.17], [3.87, 5.81, 23.23], [5.64, 2.7, 23.26], [6.29, 0.15, 23.49], [3.06, 3.4, 23.55], [1.96, 1.25, 24.92], [0.62, 4.31, 24.43], [5.2, 6.09, 37.64], [3.62, 1.27, 37.94], [3.82, 1.29, 35.7], [5.44, 6.13, 35.59], [5.12, 6.12, 33.46], [3.49, 1.29, 33.5], [3.48, 1.19, 31.29], [5.32, 6.19, 31.31], [5.11, 6.12, 29.11], [3.59, 1.45, 29.09], [3.66, 1.08, 27.04], [5.31, 6.17, 26.82], [1.98, 6.09, 37.64], [0.4, 1.27, 37.94], [0.6, 1.29, 35.7], [2.22, 6.13, 35.59], [1.9, 6.12, 33.46], [0.27, 1.29, 33.5], [0.62, 1.24, 31.37], [1.97, 5.86, 31.38], [2.21, 6.12, 29.28], [0.43, 1.11, 29.12], [0.26, 1.46, 27.03], [2.11, 5.93, 27.22], [5.2, 2.87, 37.64], [3.62, 4.49, 37.94], [3.82, 4.51, 35.7], [5.44, 2.91, 35.59], [5.12, 2.9, 33.46], [3.49, 4.51, 33.5], [3.9, 4.44, 31.4], [5.21, 2.63, 31.28], [5.34, 2.88, 29.09], [3.56, 4.33, 29.22], [3.78, 4.54, 27.18], [5.06, 2.82, 26.81], [1.98, 2.87, 37.64], [0.4, 4.49, 37.94], [0.6, 4.51, 35.7], [2.22, 2.91, 35.59], [1.9, 2.9, 33.46], [0.27, 4.51, 33.5], [0.28, 4.35, 31.36], [2.12, 2.99, 31.35], [1.76, 2.88, 29.24], [0.45, 4.66, 29.2], [0.23, 4.4, 27.06], [1.94, 3.04, 27.23]], "largest_force_eV_per_A": 0.062}, "notes_on_the_results": {"warnings": ["In the joined cell, through much of the slab of TaN, some distances between neighbours have changed by about 0.3 Å beyond any strain, so it may no longer have the structure that is named."]}, "run_times": ["structure search with the learned potential PET-MAD and D3 (84 atoms): 231 s on 16 vCPUs (AMD EPYC).", "r²SCAN+rVV10 potentials and edges of a bulk crystal in our DFT code (12 atoms): 12 s on 16 vCPUs (Intel Xeon).", "HSE06 band edges of a bulk crystal in our DFT code (12 atoms): 14 s on 16 vCPUs (AMD EPYC).", "r²SCAN+rVV10 relaxation of a slab in our DFT code, 5 runs (36 to 84 atoms): 50 to 803 s each on 16 vCPUs (AMD EPYC, Intel Xeon).", "r²SCAN+rVV10 single point of a slab in our DFT code, 3 runs (36 to 84 atoms): 99 to 426 s each on 16 vCPUs (Intel Xeon)."]}